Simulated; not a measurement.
{"formula": "Sr5In2P6", "space_group": "Pbam", "property": "Bader charges", "method": {"name": "r²SCAN+rVV10, with Bader's analysis of the density", "program": "our DFT code", "known_error": "In our tests on over 100 crystals, our DFT code's and VASP's mean charges of an element differed by 0.01 e in the median, and by about 0.3 e at most, in perchlorates, where our DFT code's match a calculation with all the electrons."}, "notes": ["Sites are numbered by element in the order of the structure's list, and are given only where an element's atoms differ by 0.05 e or more.", "A Bader charge is not an oxidation state: in a salt it's usually smaller, and in an alloy it also counts how the atoms share the space.", "Our own script averages the atoms' charges, and gives any maximum of the density on a bond between two like atoms of a non-metal or metalloid to those atoms."], "caution": "The crystal's structure or ground state is in some doubt; see the notes after the results.", "values": {"mean_charges_e": {"Sr": 1.43, "In": 0.69, "P": -1.42}, "charges_of_unlike_sites_e": {"P1": -1.37, "P2": -1.22, "P3": -1.69}, "mean_basin_volumes_Å3": {"Sr": 19.2, "In": 21.7, "P": 33.6}}, "structure": {"cell": {"a": 11.792, "b": 13.554, "c": 4.27}, "sites": [["Sr", "2a", 0, 0, 0], ["Sr", "4g", 0.0846, 0.2558, 0], ["Sr", "4g", 0.1776, 0.5131, 0], ["In", "4h", 0.1727, 0.7152, 0.5], ["P", "4g", 0.1617, 0.8202, 0], ["P", "4h", 0.0157, 0.4174, 0.5], ["P", "4h", 0.1546, 0.1015, 0.5]], "relaxed_in": "r²SCAN+rVV10", "starting_structure": "a guess, made by putting other elements into another crystal's structure, and relaxing or resizing it with learned potentials"}, "ground_state": {"method": "r²SCAN+rVV10", "program": "our DFT code", "energy_above_hull_meV_per_atom": 0, "magnetic_order": "none"}, "notes_on_the_results": {"notes": ["The remaining notes are on the crystal's structure and ground state.", "At its size, the gap in r²SCAN+rVV10 is typically 20 to 40% too narrow, by our tests, and can be under half the real one."]}, "run_times": {"this_property": ["Our DFT code, r²SCAN+rVV10 single point with Bader charges (26 atoms, 72 k-points): 21 s on 16 vCPUs (AMD EPYC)."]}}